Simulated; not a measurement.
{"material": "amorphous Si₈₉Sc₁₁ oxynitride with 22% N", "family": "silicate, aluminate and oxynitride glasses", "design": {"Al": 0, "Mg": 0, "Sr": 0, "La": 0, "Y": 0, "Sc": 11, "Ta": 0, "Ti": 0, "nitrogen": 22}, "nominal_atomic_percent": {"Si": 32.34, "Sc": 4.0, "O": 49.66, "N": 14.01}, "method": "One small cell of this glass, which a learned potential quenched from the melt. r²SCAN in the DFT code relaxed the atoms without spin, in a cell whose volume the potential had set, and HSE06 was run on the result. A gap lies between a cell's highest filled and lowest empty levels at Γ, so tail and defect states count. The formation energy is from the elements' crystals and O₂ and N₂ molecules, with no correction. The quench is many orders of magnitude faster than any real melt's, and the glass has no hydrogen or pores, so a deposited film may be denser or lighter. This composition may crystallise, unmix or lose nitrogen when it is really melted.", "check_against_measurements": "None of these values has been checked against measurements.", "atoms_in_the_cell": {"N": 11, "O": 38, "Sc": 3, "Si": 25}, "shows_crystalline_order": false, "formation_energy_ev_per_atom": -2.478, "r2scan_gap_ev": 3.984, "hse06_gap_ev": 5.063, "relaxation": {"converged": true, "steps": 14, "energy_change_ev": -0.168, "largest_force_left_ev_per_angstrom": 0.037}, "structure_from_the_learned_potential": {"cubic_cell_side_angstrom": 10.129, "positions_angstrom": {"N": [[3.372, 7.319, 2.363], [1.003, 2.445, 7.256], [5.632, 1.697, 8.614], [9.725, 7.64, 9.022], [7.159, 8.35, 4.71], [3.486, 3.592, 8.395], [9.093, 4.622, 5.679], [7.908, 5.782, 8.003], [0.779, 7.057, 1.389], [3.718, 1.538, 6.386], [3.157, 6.594, 4.732]], "O": [[7.361, 0.364, 2.867], [5.99, 5.253, 1.534], [0.197, 6.252, 3.979], [6.853, 7.986, 1.99], [7.877, 2.639, 4.266], [6.589, 5.633, 5.744], [3.094, 1.624, 3.654], [9.308, 7.268, 6.239], [7.249, 3.649, 9.571], [0.438, 2.458, 10.088], [3.051, 6.095, 10.008], [2.827, 4.048, 5.739], [7.581, 8.502, 7.482], [1.107, 0.295, 8.889], [8.872, 3.734, 1.646], [1.259, 5.909, 6.494], [8.736, 1.729, 8.364], [5.806, 9.933, 6.562], [9.154, 8.518, 2.852], [4.486, 3.404, 0.597], [5.542, 1.248, 4.459], [6.108, 2.725, 2.441], [5.483, 5.521, 9.164], [3.751, 9.715, 8.198], [3.295, 1.25, 10.009], [7.261, 3.281, 6.983], [4.032, 4.478, 2.986], [3.733, 9.39, 4.558], [1.273, 3.943, 2.035], [0.134, 5.013, 9.943], [8.338, 0.43, 5.841], [0.39, 2.767, 4.39], [5.502, 6.556, 3.665], [3.678, 6.033, 7.386], [1.388, 8.547, 3.71], [7.801, 5.959, 3.349], [2.593, 8.744, 0.193], [7.979, 6.131, 0.506]], "Sc": [[2.145, 3.26, 3.681], [9.196, 4.038, 3.543], [9.27, 2.232, 5.926]], "Si": [[7.077, 5.263, 9.366], [4.776, 0.635, 7.453], [0.16, 3.757, 0.867], [7.617, 8.934, 3.128], [2.79, 5.696, 6.104], [3.89, 5.289, 8.82], [10.057, 6.003, 5.615], [6.808, 6.687, 4.566], [2.478, 7.28, 0.89], [2.629, 10.026, 9.349], [7.717, 4.83, 6.61], [7.086, 6.381, 1.915], [0.316, 7.582, 2.958], [9.868, 6.564, 0.078], [5.194, 3.897, 1.92], [3.985, 0.898, 4.76], [8.697, 7.361, 7.786], [0.327, 1.737, 8.646], [4.011, 6.096, 3.349], [6.764, 1.729, 3.551], [2.929, 8.153, 3.911], [4.247, 2.452, 9.455], [2.66, 2.845, 6.985], [7.294, 9.386, 6.145], [7.216, 2.468, 8.438]]}}, "structure_relaxed_by_dft": {"cubic_cell_side_angstrom": 10.129, "positions_angstrom": {"N": [[3.417, 7.366, 2.391], [1.012, 2.432, 7.276], [5.634, 1.699, 8.616], [9.798, 7.654, 8.947], [7.16, 8.35, 4.706], [3.486, 3.614, 8.409], [9.143, 4.591, 5.667], [7.941, 5.759, 7.993], [0.865, 7.095, 1.371], [3.735, 1.549, 6.4], [3.114, 6.593, 4.727]], "O": [[7.376, 0.355, 2.834], [5.871, 5.291, 1.614], [0.208, 6.251, 3.955], [6.783, 7.983, 2.005], [7.899, 2.589, 4.255], [6.646, 5.614, 5.733], [3.126, 1.658, 3.667], [9.254, 7.244, 6.195], [7.227, 3.651, 9.549], [0.466, 2.484, 10.1], [3.065, 6.116, 10.019], [2.794, 4.051, 5.763], [7.59, 8.486, 7.502], [1.099, 0.293, 8.914], [8.821, 3.723, 1.615], [1.246, 5.97, 6.494], [8.74, 1.712, 8.403], [5.824, 9.928, 6.59], [9.133, 8.467, 2.81], [4.475, 3.384, 0.632], [5.561, 1.168, 4.461], [6.066, 2.733, 2.508], [5.476, 5.525, 9.151], [3.742, 9.717, 8.188], [3.271, 1.288, 9.967], [7.3, 3.254, 6.979], [3.96, 4.487, 2.993], [3.707, 9.399, 4.585], [1.153, 3.984, 2.104], [0.141, 5.032, 9.947], [8.355, 0.411, 5.866], [0.397, 2.706, 4.377], [5.478, 6.533, 3.745], [3.655, 6.064, 7.401], [1.376, 8.569, 3.698], [7.794, 5.967, 3.299], [2.657, 8.781, 0.206], [7.824, 6.14, 0.457]], "Sc": [[2.115, 3.259, 3.673], [9.198, 3.986, 3.505], [9.324, 2.204, 5.9]], "Si": [[7.074, 5.265, 9.344], [4.787, 0.627, 7.466], [0.115, 3.772, 0.869], [7.601, 8.914, 3.113], [2.771, 5.704, 6.115], [3.891, 5.301, 8.817], [10.057, 5.999, 5.585], [6.839, 6.674, 4.553], [2.561, 7.327, 0.906], [2.627, 10.046, 9.336], [7.769, 4.796, 6.601], [7.033, 6.384, 1.877], [0.332, 7.582, 2.937], [10.081, 6.615, 10.121], [5.154, 3.893, 1.962], [3.989, 0.907, 4.778], [8.705, 7.337, 7.761], [0.329, 1.739, 8.671], [4.008, 6.101, 3.364], [6.766, 1.696, 3.554], [2.915, 8.165, 3.925], [4.263, 2.468, 9.46], [2.657, 2.85, 7.0], [7.307, 9.368, 6.164], [7.231, 2.458, 8.441]]}}, "run_times": ["a learned potential's quench at 7 K/ps in LAMMPS, 4 melts to a run, 4 runs (399 to 402 atoms): 3,281 to 4,674 s each on 4 vCPUs (AMD EPYC, Intel Xeon).", "a learned potential's quench of 6 small cells in LAMMPS (80 atoms): 253 s on 4 vCPUs (AMD EPYC).", "r²SCAN relaxation, 6 runs (77 to 82 atoms): 38 to 98 s each on 16 vCPUs (AMD EPYC, Intel Xeon).", "r²SCAN single point, 6 runs (77 to 82 atoms): 6 to 11 s each on 16 vCPUs (AMD EPYC, Intel Xeon).", "HSE06 single point, 6 runs (77 to 82 atoms): 12 to 51 s each on 16 vCPUs (AMD EPYC, Intel Xeon)."]}